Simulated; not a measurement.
{"formula": "ZrTa6C3S6", "space_group": "C2/m", "property": "Bader charges", "method": {"name": "r²SCAN, with Bader's analysis of the density", "program": "our DFT code", "known_error": "In our tests on over 100 crystals, our DFT code's and VASP's mean charges of an element differed by 0.01 e in the median, and by about 0.3 e at most, in perchlorates, where our DFT code's match a calculation with all the electrons."}, "notes": ["A Bader charge is not an oxidation state: in a salt it's usually smaller, and in an alloy it also counts how the atoms share the space.", "Our own script averages the atoms' charges, and gives any maximum of the density on a bond between two like atoms of a non-metal or metalloid to those atoms.", "Electrons between the atoms, as in an electride, count as an atom's unless the density has a maximum there.", "The values leave out spin–orbit coupling."], "structure": {"cell": {"a": 5.762, "b": 9.982, "c": 9.101, "beta": 102.26}, "sites": [["Zr", "2a", 0, 0, 0], ["Ta", "4i", 0.1236, 0, 0.3762], ["Ta", "8j", 0.1254, 0.334, 0.3749], ["C", "2d", 0, 0.5, 0.5], ["C", "4h", 0, 0.1684, 0.5], ["S", "4i", 0.2753, 0, 0.8143], ["S", "8j", 0.2301, 0.1682, 0.187]], "relaxed_in": "r²SCAN", "starting_structure": "a guess, made by putting other elements into another crystal's structure, and relaxing or resizing it with learned potentials"}, "values": {"mean_charges_e": {"Zr": 2.04, "Ta": 1.81, "C": -2.04, "S": -1.13}, "mean_basin_volumes_Å3": {"Zr": 13.2, "Ta": 11.8, "C": 11.7, "S": 22.8}}, "ground_state": {"method": "r²SCAN", "program": "our DFT code", "energy_above_hull_meV_per_atom": 29, "magnetic_order": "none"}, "run_times": {"this_property": ["Our DFT code, r²SCAN single point with Bader charges (16 atoms, 384 k-points): 38 s on 16 vCPUs (AMD EPYC)."]}}